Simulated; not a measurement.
{"formula": "Sn5(PO4)6", "space_group": "R-3", "property": "Bader charges", "method": {"name": "r²SCAN, with Bader's analysis of the density", "program": "our DFT code", "known_error": "In our tests on over 100 crystals, our DFT code's and VASP's mean charges of an element differed by 0.01 e in the median, and by about 0.3 e at most, in perchlorates, where our DFT code's match a calculation with all the electrons."}, "notes": ["Sites are numbered by element in the order of the structure's list, and are given only where an element's atoms differ by 0.05 e or more.", "A Bader charge is not an oxidation state: in a salt it's usually smaller, and in an alloy it also counts how the atoms share the space.", "Our own script averages the atoms' charges, and gives any maximum of the density on a bond between two like atoms of a non-metal or metalloid to those atoms.", "The values leave out spin–orbit coupling.", "The remaining notes are on the crystal's structure and ground state.", "The gap in r²SCAN is typically 20 to 30% too narrow, by our tests."], "structure": {"cell": {"a": 8.372, "c": 23.196}, "sites": [["Sn", "3a", 0, 0, 0], ["Sn", "6c", 0, 0, 0.1482], ["Sn", "6c", 0, 0, 0.3499], ["P", "18f", 0.0015, 0.2896, 0.7487], ["O", "18f", 0.0082, 0.8012, 0.1935], ["O", "18f", 0.0318, 0.1978, 0.0884], ["O", "18f", 0.0825, 0.225, 0.3999], ["O", "18f", 0.0874, 0.2294, 0.7008]], "relaxed_in": "r²SCAN", "starting_structure": "a guess, made by putting other elements into another crystal's structure, and relaxing or resizing it with learned potentials"}, "values": {"mean_charges_e": {"Sn": 2.54, "P": 3.91, "O": -1.51}, "charges_of_unlike_sites_e": {"Sn1": 1.6, "Sn2": 2.77, "Sn3": 2.78}, "mean_basin_volumes_Å3": {"Sn": 11.7, "P": 2.7, "O": 15.8}}, "ground_state": {"method": "r²SCAN", "program": "our DFT code", "energy_above_hull_meV_per_atom": 0, "magnetic_order": "none"}, "notes_on_the_results": {"notes": ["The basins leave out 3% of the cell, where the density is under 0.001 electrons per bohr³."]}, "run_times": {"this_property": ["Our DFT code, r²SCAN single point with Bader charges (35 atoms, 98 k-points): 23 s on 16 vCPUs (AMD EPYC)."]}}